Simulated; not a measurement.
{"property": "how strain changes a point defect's energies", "host": "zinc-blende GaP", "formula": "GaP", "defect": "O on a site of P paired with an interstitial H", "symbol": "O_P–H_i", "method": "Plane-wave PAW DFT, in a supercell of 256 sites with one k-point away from Γ, Gaussian smearing of 0.01 eV and no symmetry, at 0 K and without vibrations, dispersion or spin–orbit coupling. Each charge starts from its own lowest site, structure and spin, which a search of many sites, rebonded shapes and random moves had found in r²SCAN and HSE06, without strain and with an older build. HSE06 relaxed the atoms to 0.005 eV/Å without strain, and to 0.01 at each strain of the series. DD-r²SCAN and r²SCAN each moved the atoms again, without strain. Each method has its own lattice and elastic constants, and its cutoff's middle is 510 eV in HSE06, 570 eV in DD-r²SCAN and 570 eV in r²SCAN. DD-r²SCAN is a dielectric-dependent global hybrid on r²SCAN, whose 10.7% of exact exchange is the inverse of r²SCAN's optical permittivity. G₀W₀ gives only the slope of the host's gap, on r²SCAN's orbitals and lattice and among 6×6×6 k-points. Each relaxed cell was searched for lower electronic states. A strained one starts from the unstrained structure and magnetic order, so another form may come lower under strain. Dipoles come from the stress less the perfect supercell's, averaged over the defect's own symmetry. Charged formation energies have Kumagai and Oba's correction, with r²SCAN's static permittivity and its slope in the strain. Their dipoles take the band edge's own slope, in place of the program's estimated offset.", "known_error": "Against measurements, and as a share of their mean size, HSE06 missed the volumes of 12 dopants in Si, Ge, GaAs and diamond by 20% on average, the pressure shifts of 16 levels in Si, Ge, GaAs and InP by 19%, and the traceless dipoles of 6 defects in Si and diamond by 26%, with every clear sign right. Most of those levels' shifts are largely the band's own. No other host was checked, and so no oxide or nitride.", "definitions": "Strain and stress are positive in tension. The conventional cell's a lies along x and its b in the plane of x and y, and tensors are listed as xx, yy, zz, yz, xz and xy. The elastic dipole is minus the formation energy's slope in the strain, with the atoms' chemical potentials fixed. The relaxation volume is that energy's slope in the pressure, where 1 Å³ is 6.24 meV/GPa. It's the crystal's change of volume at a fixed number of sites. An atom's listed neighbours are only its nearest, and may leave out bonds that are over about a tenth longer. A charged defect's values depend on where its electrons go, and have the Fermi level tied to the valence band's top unless they name the conduction band. Where a strain splits either edge, dipoles and slopes take its mean, while the series takes the highest valence state and the lowest conduction one. Under biaxial strain the crystal is a film on the named plane with a free face, and under uniaxial stress a bar along the named direction with free sides, both by linear elasticity. Slopes are for the printed orientation under each equivalent plane or direction. The series takes at each sign the one that lowers the energy most, as if the defect could turn. Each charge is oriented and turned by itself, so the difference of two charges' printed slopes needn't be a level's.", "notes": ["In HSE06's lowest form at the charge 0, the H also has 1 O at 1.97 Å, at the bond's other end.", "At a biaxial strain of -2% in HSE06, the charge 0 may have changed its form, as an atom moved 0.93 Å.", "At a biaxial strain of -1% in HSE06, the charge 0 may have changed its form, as an atom moved 0.76 Å.", "At a biaxial strain of +2% in HSE06, the charge 0 may have changed its form, as an atom moved 0.32 Å."], "host_crystal": {"space_group": "F-43m", "a_b_c_Å": {"HSE06": [5.465, 5.465, 5.465], "DD-r²SCAN": [5.444, 5.444, 5.444], "r²SCAN": [5.452, 5.452, 5.452]}, "volume_per_atom_Å3": {"HSE06": 20.4, "DD-r²SCAN": 20.17, "r²SCAN": 20.26}, "bulk_modulus_GPa": {"HSE06": 88, "DD-r²SCAN": 91, "r²SCAN": 88}, "elastic_constants_in_HSE06_GPa": {"C11": 142, "C12": 61, "C44": 72}, "band_gap_eV": {"HSE06": 2.27, "DD-r²SCAN": 2.35, "r²SCAN": 1.85}, "gap_under_pressure_meV_per_GPa": {"HSE06": -19.7, "DD-r²SCAN": -18.0, "r²SCAN": -19.1, "G₀W₀": -13.3}, "dipole_to_add_per_unit_charge_for_the_conduction_band_in_HSE06_eV": [-1.7, -1.7, -1.7, 0.0, 0.0, 0.0]}, "states": [{"charge": 2, "net_spin_μB": 0, "structure_in_HSE06": {"point_group_within_0.04_Å": "m", "in_words": "One O has 1 H at 0.97 Å and 2 Ga at 2.06 Å, and lies 0.72 Å from a site of P, which in the perfect crystal has 4 neighbours at a mean 2.37 Å. One H lies between the sites, with 1 O at 0.97 Å. The host's other largest moves are Ga by 0.57 Å and Ga by 0.48 Å.", "nearest_atoms_Å": ["O -0.34 0.34 0.07", "H 0.34 -0.34 -0.07", "Ga 0.86 1.80 0.88", "Ga -1.80 -0.86 0.88", "Ga 1.22 -1.22 -2.36", "Ga -2.10 2.10 -2.28"]}, "Bader_charges_and_volumes_in_HSE06": "O -1.27 e and 17.9 Å³; H +0.55 e and 2.5 Å³; the perfect host's Ga +0.97 e and 14.6 Å³; the perfect host's P -0.97 e and 26.2 Å³", "elastic_dipole_eV": {"HSE06": [4.0, 4.0, 8.2, 0.2, -0.2, -3.3], "DD-r²SCAN": [3.8, 3.8, 8.0, 0.3, -0.3, -3.3], "r²SCAN": [3.8, 3.8, 7.9, 0.4, -0.4, -3.1]}, "relaxation_volume_Å3": {"HSE06": 9.9, "DD-r²SCAN": 9.2, "r²SCAN": 9.5}, "relaxation_volume_with_the_Fermi_level_at_the_conduction_band_Å3": {"HSE06": 3.6, "DD-r²SCAN": 3.4, "r²SCAN": 3.4}, "slopes_of_the_formation_energy": {"meV_per_%_of_biaxial_strain": {"(0 0 1)": {"HSE06": -10, "DD-r²SCAN": -7, "r²SCAN": -9}, "(0 1 0), (1 0 0)": {"HSE06": -88, "DD-r²SCAN": -86, "r²SCAN": -85}}, "meV_per_%_of_strain_under_uniaxial_stress": {"[1 1 0]": {"HSE06": 29, "DD-r²SCAN": 30, "r²SCAN": 27}, "[1 -1 0]": {"HSE06": -39, "DD-r²SCAN": -37, "r²SCAN": -36}, "[1 0 -1], [0 1 1]": {"HSE06": -45, "DD-r²SCAN": -46, "r²SCAN": -46}, "[0 1 -1], [1 0 1]": {"HSE06": -41, "DD-r²SCAN": -38, "r²SCAN": -38}}}}, {"charge": 0, "net_spin_μB": 0, "structure_in_HSE06": {"point_group_within_0.04_Å": "3m", "in_words": "One O has 1 H at 1.98 Å and 3 Ga at 1.98 Å, and lies 0.91 Å from a site of P, which in the perfect crystal has 4 neighbours at a mean 2.37 Å. One H has 1 Ga at 1.53 Å, and lies 1.06 Å from a site of P, which in the perfect crystal has 4 neighbours at a mean 2.37 Å.", "nearest_atoms_Å": ["O 0.57 -0.57 0.57", "H -0.57 0.57 -0.57", "Ga -1.46 1.46 -1.46", "Ga 1.38 -1.37 -1.05", "Ga -1.05 -1.37 1.38", "Ga 1.38 1.05 1.38"]}, "Bader_charges_and_volumes_in_HSE06": "O -1.31 e and 14.3 Å³; H -0.37 e and 8.8 Å³", "elastic_dipole_eV": {"HSE06": [-4.2, -4.2, -4.2, -6.5, 6.5, -6.5], "DD-r²SCAN": [-4.3, -4.3, -4.3, -6.6, 6.6, -6.6], "r²SCAN": [-4.0, -4.0, -4.0, -6.4, 6.4, -6.4]}, "relaxation_volume_Å3": {"HSE06": -7.6, "DD-r²SCAN": -7.5, "r²SCAN": -7.4}, "slopes_of_the_formation_energy": {"meV_per_%_of_biaxial_strain": {"(0 0 1), (0 1 0), (1 0 0)": {"HSE06": 47, "DD-r²SCAN": 49, "r²SCAN": 46}}, "meV_per_%_of_strain_under_uniaxial_stress": {"[1 1 0], [1 0 -1], [0 1 1]": {"HSE06": 89, "DD-r²SCAN": 92, "r²SCAN": 88}, "[1 -1 0], [0 1 -1], [1 0 1]": {"HSE06": -43, "DD-r²SCAN": -44, "r²SCAN": -43}}}}], "levels": [{"transition": "(+2/0)", "above_the_valence_band_eV": {"HSE06": 0.63, "DD-r²SCAN": 0.52, "r²SCAN": 0.25}, "growth_of_its_distance_from_the_valence_band_meV_per_GPa": {"HSE06": -55, "DD-r²SCAN": -52, "r²SCAN": -53}, "growth_of_its_distance_from_the_conduction_band_meV_per_GPa": {"HSE06": 35, "DD-r²SCAN": 34, "r²SCAN": 33}}], "agreement_of_the_methods": "Each of the defect's volumes and slopes has 3 methods. Of the 14 that aren't close to zero, they agree on every sign, and their range is a median 5% of the largest size. They agree on the order of the charges' volumes. With r²SCAN in a supercell of 512 sites with its own shape and k-point, the relaxation volume of the charge +2 is 9.4 Å³ against 9.5, which differs by 0% of the host's volume per atom. Its dipole's components change by up to 0.1 eV and its principal values by 0.0, of at most 8.2. With r²SCAN in a supercell of 512 sites with its own shape and k-point, the relaxation volume of the charge 0 is -7.4 Å³ against -7.4, which differs by 0% of the host's volume per atom. Its dipole's components change by up to 0.0 eV and its principal values by 0.0, of at most 10.5.", "series_in_HSE06": {"hydrostatic_pressure": {"volume_change_%": [-1.5, 0.0, 1.5], "pressure_GPa": [1.36, 0.0, -1.27], "band_gap_eV": [2.246, 2.271, 2.295], "charge_+2": {"change_in_formation_energy_meV": [80, 0, -82], "the_same_at_the_conduction_band_meV": [29, 0, -35], "mean_distance_from_O_to_its_1_nearest_H_Å": [0.968, 0.968, 0.968], "mean_distance_from_H_to_its_1_nearest_O_Å": [0.968, 0.968, 0.968]}, "charge_0": {"change_in_formation_energy_meV": [-65, 0, 60], "mean_distance_from_O_to_its_1_nearest_H_Å": [1.958, 1.975, 1.992], "mean_distance_from_H_to_its_1_nearest_Ga_Å": [1.531, 1.533, 1.535]}, "(+2/0)_above_the_valence_band_eV": [0.554, 0.626, 0.697]}, "biaxial_strain_on_(0 0 1)_unless_another_is_named": {"strain_%": [-2.0, -1.0, 0.0, 1.0, 2.0], "stress_GPa": [-3.21, -1.55, 0.0, 1.46, 2.82], "volume_change_per_unit_strain": 1.14, "band_gap_eV": [2.047, 2.16, 2.271, 2.114, 1.96], "rise_of_the_valence_top_beyond_its_mean_slope_meV": [82, 39, 0, 71, 138], "what_spin–orbit_coupling_would_add_to_that_rise_meV": [-1, -1, 0, -19, -24], "charge_+2": {"plane": ["(0 0 1)", "(0 0 1)", null, "(0 1 0)", "(0 1 0)"], "change_in_formation_energy_meV": [149, 80, 0, 46, 72], "the_same_at_the_conduction_band_meV": [-300, -143, 0, -269, -551], "mean_distance_from_O_to_its_1_nearest_H_Å": [0.969, 0.969, 0.968, 0.968, 0.968], "mean_distance_from_H_to_its_1_nearest_O_Å": [0.969, 0.969, 0.968, 0.968, 0.968]}, "charge_0": {"change_in_formation_energy_meV": [-210, -72, 0, 38, 61], "mean_distance_from_O_to_its_1_nearest_H_Å": [2.178, 2.121, 1.975, 1.999, 2.03], "mean_distance_from_H_to_its_1_nearest_Ga_Å": [1.601, 1.573, 1.533, 1.537, 1.541]}, "(+2/0)_above_the_valence_band_eV": [0.446, 0.55, 0.626, 0.621, 0.62]}, "uniaxial_stress_along_[1 1 0]_unless_another_is_named": {"strain_%": [-1.0, 0.0, 1.0], "stress_GPa": [-1.5, 0.0, 1.44], "volume_change_per_unit_strain": 0.56, "band_gap_eV": [2.176, 2.271, 2.184], "rise_of_the_valence_top_beyond_its_mean_slope_meV": [60, 0, 34], "what_spin–orbit_coupling_would_add_to_that_rise_meV": [-17, 0, -6], "charge_+2": {"direction": ["[1 1 0]", null, "[1 0 -1]"], "change_in_formation_energy_meV": [90, 0, 19], "the_same_at_the_conduction_band_meV": [-101, 0, -156], "mean_distance_from_O_to_its_1_nearest_H_Å": [0.968, 0.968, 0.968], "mean_distance_from_H_to_its_1_nearest_O_Å": [0.968, 0.968, 0.968]}, "charge_0": {"direction": ["[1 1 0]", null, "[1 -1 0]"], "change_in_formation_energy_meV": [-92, 0, -51], "mean_distance_from_O_to_its_1_nearest_H_Å": [1.977, 1.975, 2.004], "mean_distance_from_H_to_its_1_nearest_Ga_Å": [1.533, 1.533, 1.537]}, "(+2/0)_above_the_valence_band_eV": [0.535, 0.626, 0.591]}}, "run_times": ["HSE06 relaxation and search for lower states of the perfect supercell, in the DFT code (256 atoms): 81 s on one H100.", "HSE06 relaxation and search for lower states, in the DFT code, 2 runs (257 atoms): 81 to 88 s each on one H200.", "HSE06 relaxations and searches for lower states under strain of the perfect supercell, in the DFT code, 5 runs (256 atoms): 134 to 281 s each on one H200.", "HSE06 relaxations and searches for lower states under strain, in the DFT code, 2 runs (257 atoms): 618 to 687 s each on one H200.", "HSE06 relaxations and searches for lower states under strain of the perfect supercell, in the DFT code (256 atoms): 145 s on one H100.", "DD-r²SCAN relaxation and search for lower states of the perfect supercell, in the DFT code (256 atoms): 99 s on one H200.", "DD-r²SCAN relaxation and search for lower states, in the DFT code, 2 runs (257 atoms): 97 to 103 s each on one H200.", "r²SCAN relaxation and search for lower states of the perfect supercell, in the DFT code, 2 runs (256 to 512 atoms): 223 to 976 s each on 32 vCPUs (AMD EPYC, Intel Xeon).", "r²SCAN relaxation and search for lower states, in the DFT code, 4 runs (257 to 513 atoms): 287 to 1,245 s each on 32 vCPUs (AMD EPYC, Intel Xeon).", "r²SCAN relaxation and search for lower states of the perfect supercell, in the DFT code, in which at least one calculation stopped for want of memory (512 atoms): 503 s on 32 vCPUs (Intel Xeon).", "r²SCAN relaxation and search for lower states, in the DFT code, in which at least one calculation stopped for want of memory, 2 runs (513 atoms): 511 to 527 s each on 32 vCPUs (AMD EPYC)."]}